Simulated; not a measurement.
{"property": "nucleation of a metal on a surface: a small cluster, flat against heaped", "metal": "Ag", "atoms": 2, "substrate": "Si(111), with one H on each top Si atom", "series": ["Ag clusters on Si(111), with one H on each top Si atom, by the number of atoms", "Clusters of 2 atoms on Si(111), with one H on each top Si atom, by the metal", "Clusters of 2 Ag atoms, by the substrate"], "slab": "The slab was cut from the bulk crystal, with 3 bilayers and an H-capped back. The lowest bilayer and its H are held. Its cell has 72 atoms.", "method": "Plane-wave PAW DFT, with a dipole correction, a 2×2 k-mesh and 0.03 eV of Gaussian smearing, from which the energies are extrapolated to none. r²SCAN+rVV10 (cutoff 510 eV) chose the structures. PBEsol (510 eV) and rev-vdW-DF2 (510 eV) relaxed those again wherever they give a value, with no wider search. All are on r²SCAN+rVV10's lattice. HSE06+D3(BJ) (510 eV) gives single points on r²SCAN+rVV10's structures. In the DFT code each final energy had a search for lower electronic states with collinear spins, which doesn't try every magnetic order. There is no spin–orbit, zero-point or thermal term, and no vibrations were calculated. The free atom is in each method's lowest state, which needn't be the real atom's.", "search": "The learned potentials PET-MAD-S v1.6.0 and PET-OMat-S v1.0.0 (with D3) and a third one relaxed 350 random, grown and altered starts, and any that split or came within 4.3 Å of its periodic image was dropped. r²SCAN+rVV10 at 450 eV on a 1×1 k-mesh shifted off Γ began to relax 13 of their low structures, and went on with 8, of which 3 had the full settings. A potential also chose some of the relaxations' steps, but every structure here ends on DFT's own forces (at most 0.06 eV/Å, or 0.08 in the other relaxed methods).", "definitions": "A cluster is heaped if an atom sits on top of others, or stands over 1.2 Å above one and clearly further from the slab, so an upright one counts. Any other is called flat, and can be tilted, puckered or even three-dimensional. Either may be a saddle. One under which a bond of the slab has parted counts apart, as reacted. Reactions, alloying and defects weren't searched for. But for their difference, the energies are of the lower of flat and heaped, and a positive binding is a gain.", "known_errors": "This method missed our own marks against measurements. In r²SCAN+rVV10, dimers' binding on metals had a median error of 47% (0.09 eV; always guessing the measured median gives 34%), too strong in 6 of 14, with the right sign in 10 of 11 changes over 0.1 eV. Lone atoms' binding, nearly all on metals, had a median error of 26% (0.53 eV; always guessing the measured median gives 15%), too strong in 21 of 26, with the right sign in 48 of 62 changes over 0.1 eV. Whether the flat cluster of six is the lower gave the observed wetting in 50 of 59 pairs, and wrongly said 'wets' in 9 and 'does not wet' in 0, while guessing that metals alone are wetted gets 50. No nitride, silica or passivated face was among these. A search of twice the effort from another seed, on 25 random pairs of this sort, ended over 0.1 eV lower for 8 of 129 structures and as much higher for 1 (by at most 1.2 eV, or 11% of that one's binding against free atoms). It found 6 forms that the first hadn't, and missed 3. With a denser mesh (and a metal one layer thicker) or a wider sheet, the binding per atom of 12 clusters of four against free atoms moved by at most 0.09 eV (2%). Heaped less flat moved by at most 0.11 eV (10% of its mean size), but for one case whose new search missed the lowest heap, by 2.0 eV.", "energies_eV": {"heaped less flat, for the whole cluster (positive if flat is lower)": {"r²SCAN+rVV10": -0.07, "PBEsol": 0.04, "rev-vdW-DF2": -0.18, "HSE06+D3(BJ)": -0.09}, "binding per atom, against lone adatoms": {"r²SCAN+rVV10": 0.64, "PBEsol": 0.46, "rev-vdW-DF2": 0.72, "HSE06+D3(BJ)": 0.64}, "binding of the last atom, against a lone adatom": {"r²SCAN+rVV10": 1.29, "PBEsol": 0.92, "rev-vdW-DF2": 1.43, "HSE06+D3(BJ)": 1.29}, "energy per atom over the bulk metal": {"r²SCAN+rVV10": 1.9, "PBEsol": 1.7, "rev-vdW-DF2": 1.58}, "binding per atom, against free atoms": {"r²SCAN+rVV10": 1.27, "PBEsol": 1.39, "rev-vdW-DF2": 1.18, "HSE06+D3(BJ)": 1.18}}, "agreement_on_the_sign": {"heaped less flat, for the whole cluster (positive if flat is lower)": "too close to tell, as a value is within 0.05 eV of zero", "binding per atom, against lone adatoms": "all 4 methods agree"}, "structures_in_r²SCAN+rVV10": {"surface_cell_ang": [[11.53, 0.0], [-5.77, 9.99]], "flat": {"shape": "a line", "raised_atoms": 0, "distances_between_neighbours_ang": [2.6], "each_atom's_nearest_in_the_slab_ang": ["H 2.24", "H 2.04"], "heights_over_the_clean_slab's_highest_atom_but_H_ang": [2.26, 2.13], "largest_move_of_a_slab_atom_but_H_ang": 0.15, "bader_charge_e": 0.07, "atoms'_Hirshfeld_moments_muB": [0.0, 0.0], "moment_of_the_cell_muB": 0.0, "highest_filled_and_lowest_empty_level_on_the_mesh_from_the_vacuum_eV": [-4.61, -3.75], "binding_within_the_cluster_lifted_off_and_frozen_eV": 1.76, "binding_of_that_frozen_cluster_to_the_slab_eV": 0.72, "distance_to_its_periodic_image_ang": 9.4, "atoms_from_its_middle_ang": ["Ag 0.00 1.30 0.06", "Ag 0.00 -1.30 -0.06"], "nearest_slab_atoms_ang": ["H 0.00 -3.25 -0.65", "H 0.00 3.43 -0.63", "H -2.40 0.11 -0.75", "H 2.40 0.11 -0.75", "Si 0.00 -3.18 -2.19", "Si 0.00 1.17 -2.82", "Si 0.00 3.42 -2.16", "Si -2.02 0.12 -2.19", "Si 2.02 0.12 -2.19"]}, "heaped": {"shape": "a line", "raised_atoms": 1, "distances_between_neighbours_ang": [2.54], "each_atom's_nearest_in_the_slab_ang": ["H 3.36", "H 1.87, Si 2.72, Si 3.02"], "heights_over_the_clean_slab's_highest_atom_but_H_ang": [4.21, 2.23], "largest_move_of_a_slab_atom_but_H_ang": 0.08, "bader_charge_e": -0.04, "atoms'_Hirshfeld_moments_muB": [0.0, 0.0], "moment_of_the_cell_muB": 0.0, "highest_filled_and_lowest_empty_level_on_the_mesh_from_the_vacuum_eV": [-4.93, -3.95], "binding_within_the_cluster_lifted_off_and_frozen_eV": 1.78, "binding_of_that_frozen_cluster_to_the_slab_eV": 0.77, "distance_to_its_periodic_image_ang": 10.3, "atoms_from_its_middle_ang": ["Ag -0.03 -0.80 0.99", "Ag 0.03 0.80 -0.99"], "nearest_slab_atoms_ang": ["H 0.03 2.51 -1.73", "Si 0.02 2.28 -3.27", "H 2.04 -1.14 -1.71", "H -2.00 -1.14 -1.71", "Si 0.02 0.01 -3.91"]}}, "states_in_HSE06+D3(BJ)": {"flat": {"moment_of_the_cell_muB": 0.0, "highest_filled_and_lowest_empty_level_on_the_mesh_from_the_vacuum_eV": [-4.65, -3.53]}, "heaped": {"moment_of_the_cell_muB": 0.0, "highest_filled_and_lowest_empty_level_on_the_mesh_from_the_vacuum_eV": [-5.01, -3.77]}, "clean slab": {"band_edges_from_the_vacuum_on_a_3x3_mesh_through_Gamma_eV": [-5.15, -3.44]}, "D3's_part_of_heaped_less_flat_which_can_jump_with_coordination_eV": 0.22}, "lone_adatom": {"binding_against_the_free_atom_eV": {"r²SCAN+rVV10": 0.63, "PBEsol": 0.93, "rev-vdW-DF2": 0.47, "HSE06+D3(BJ)": 0.54}, "in_r²SCAN+rVV10": {"each_atom's_nearest_in_the_slab_ang": ["H 2.46, H 2.46, H 2.46, Si 2.79, Si 2.79, Si 2.79"], "heights_over_the_clean_slab's_highest_atom_but_H_ang": [1.65], "largest_move_of_a_slab_atom_but_H_ang": 0.05, "bader_charge_e": 0.11, "atoms'_Hirshfeld_moments_muB": [-0.4], "moment_of_the_cell_muB": -1.0, "highest_filled_and_lowest_empty_level_on_the_mesh_from_the_vacuum_eV": [-3.9, -3.76]}}, "free_atom's_unpaired_electrons": {"r²SCAN+rVV10": 1.0, "PBEsol": 1.0, "rev-vdW-DF2": 1.0, "HSE06+D3(BJ)": 1.0}, "bulk_metal_cohesive_energy_eV": {"r²SCAN+rVV10": 3.17, "PBEsol": 3.09, "rev-vdW-DF2": 2.77}, "clean_slab_in_r²SCAN+rVV10": {"band_edges_from_the_vacuum_on_a_3x3_mesh_through_Gamma_eV": [-4.92, -3.63]}, "run_times": ["relaxations with a learned potential, and not DFT, 5 runs (73 to 74 atoms): 1 to 10 s each on one shared H100.", "search for a cluster's structures on the learned potential PET-MAD-S v1.6.0, 2 runs (73 to 74 atoms): 170 to 196 s each on 8 vCPUs (AMD EPYC, Intel Xeon).", "search for a cluster's structures on the learned potential PET-OMat-S v1.0.0, 2 runs (73 to 74 atoms): 86 to 143 s each on 8 vCPUs (AMD EPYC).", "r²SCAN+rVV10 points of a first look at a cluster (first steps chosen on PET-MAD-S v1.6.0, corrected to them), in the DFT code, 8 runs (73 to 74 atoms): 58 to 203 s each on 8 vCPUs (AMD EPYC, Intel Xeon).", "r²SCAN+rVV10 points of a first look at a cluster (first steps chosen on PET-OMat-S v1.0.0, corrected to them), in the DFT code, 7 runs (73 to 74 atoms): 54 to 183 s each on 8 vCPUs (AMD EPYC, Intel Xeon).", "r²SCAN+rVV10 points of a first look at a cluster, in the DFT code, 6 runs (73 to 74 atoms): 44 to 165 s each on 8 vCPUs (AMD EPYC, Intel Xeon).", "r²SCAN+rVV10 points that relax a cluster (first steps chosen on PET-MAD-S v1.6.0, corrected to them), in the DFT code, 4 runs (73 to 74 atoms): 30 to 84 s each on 8 vCPUs (AMD EPYC).", "r²SCAN+rVV10 points that relax a cluster (first steps chosen on PET-OMat-S v1.0.0, corrected to them), in the DFT code, 4 runs (73 to 74 atoms): 29 to 103 s each on 8 vCPUs (AMD EPYC, Intel Xeon).", "r²SCAN+rVV10 points that relax a cluster, in the DFT code (74 atoms): 33 s on 8 vCPUs (AMD EPYC).", "r²SCAN+rVV10 points that relax a cluster, with the search for lower states (first steps chosen on PET-MAD-S v1.6.0, corrected to them), in the DFT code, 3 runs (73 to 74 atoms): 160 to 408 s each on 16 vCPUs (AMD EPYC, Intel Xeon).", "r²SCAN+rVV10 points that relax a cluster, with the search for lower states (first steps chosen on PET-OMat-S v1.0.0, corrected to them), in the DFT code (74 atoms): 247 s on 16 vCPUs (Intel Xeon).", "PBEsol points that relax a cluster, with the search for lower states (first steps chosen on PET-MAD-S v1.6.0, corrected to them), in the DFT code, 2 runs (73 to 74 atoms): 67 to 225 s each on 16 vCPUs (AMD EPYC, Intel Xeon).", "rev-vdW-DF2 points that relax a cluster, with the search for lower states (first steps chosen on PET-MAD-S v1.6.0, corrected to them), in the DFT code, 2 runs (73 to 74 atoms): 115 to 144 s each on 16 vCPUs (AMD EPYC, Intel Xeon).", "HSE06+D3(BJ) single point of a cluster on its slab, with the search for lower states, in the DFT code, 3 runs (73 to 74 atoms): 22 to 26 s each on one H200.", "r²SCAN+rVV10 single points of a cluster lifted off its slab, with the search for lower states, in the DFT code, 2 runs (2 atoms): 23 to 61 s each on 8 vCPUs (AMD EPYC, Intel Xeon).", "PBEsol points that relax a cluster, with the search for lower states (first steps chosen on PET-OMat-S v1.0.0, corrected to them), in the DFT code (74 atoms): 175 s on 16 vCPUs (Intel Xeon).", "rev-vdW-DF2 points that relax a cluster, with the search for lower states (first steps chosen on PET-OMat-S v1.0.0, corrected to them), in the DFT code (74 atoms): 102 s on 16 vCPUs (Intel Xeon).", "r²SCAN+rVV10 relaxation of a clean slab (72 atoms): 62 s on 16 vCPUs (AMD EPYC).", "test of whether clusters break a slab's bonds, on the learned potential PET-MAD-S v1.6.0 (76 atoms): 161 s on 4 vCPUs (AMD EPYC).", "test of whether clusters break a slab's bonds, on the learned potential PET-OMat-S v1.0.0 (76 atoms): 140 s on 4 vCPUs (AMD EPYC).", "drawing of a cluster's random starts, 14 runs (73 to 78 atoms): 1 to 4 s each on 4 vCPUs (AMD EPYC, Intel Xeon).", "r²SCAN+rVV10 points that relax a cluster, with the search for lower states, in the DFT code (73 atoms): 311 s on 16 vCPUs (Intel Xeon).", "PBEsol relaxation of a clean slab, 2 runs (72 atoms): 11 to 63 s each on 16 vCPUs (AMD EPYC).", "rev-vdW-DF2 relaxation of a clean slab, 2 runs (72 atoms): 18 to 55 s each on 16 vCPUs (AMD EPYC).", "r²SCAN+rVV10 single point of a clean slab, with the search for lower states, in the DFT code (72 atoms): 60 s on 16 vCPUs (AMD EPYC).", "r²SCAN+rVV10 states of a free atom in the DFT code (1 atoms): 31 s on 8 vCPUs (AMD EPYC).", "r²SCAN+rVV10 relaxation of a bulk metal in the DFT code (1 atoms): 9 s on 8 vCPUs (AMD EPYC).", "r²SCAN+rVV10 single point of a clean slab, for its band edges, in the DFT code (72 atoms): 10 s on one H200.", "PBEsol single point of a clean slab, with the search for lower states, in the DFT code (72 atoms): 51 s on 16 vCPUs (AMD EPYC).", "PBEsol states of a free atom in the DFT code (1 atoms): 12 s on 8 vCPUs (AMD EPYC).", "PBEsol relaxation of a bulk metal in the DFT code (1 atoms): 8 s on 8 vCPUs (AMD EPYC).", "rev-vdW-DF2 single point of a clean slab, with the search for lower states, in the DFT code (72 atoms): 53 s on 16 vCPUs (AMD EPYC).", "rev-vdW-DF2 states of a free atom in the DFT code (1 atoms): 23 s on 8 vCPUs (AMD EPYC).", "rev-vdW-DF2 relaxation of a bulk metal in the DFT code (1 atoms): 9 s on 8 vCPUs (AMD EPYC).", "HSE06+D3(BJ) single point of a clean slab, with the search for lower states, in the DFT code (72 atoms): 27 s on one H200.", "HSE06+D3(BJ) states of a free atom in the DFT code (1 atoms): 24 s on 8 vCPUs (AMD EPYC).", "HSE06+D3(BJ) single point of a clean slab, for its band edges, in the DFT code (72 atoms): 11 s on one H100."]}